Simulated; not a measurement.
{"property": "how strain changes a point defect's energies", "host": "bixbyite Y2O3", "formula": "Y2O3", "defect": "Sc on a site of Y", "symbol": "Sc_Y", "method": "Plane-wave PAW DFT, in a supercell of 160 sites with one k-point away from Γ, Gaussian smearing of 0.01 eV and no symmetry, at 0 K and without vibrations, dispersion or spin–orbit coupling. Each charge starts from its own lowest site, structure and spin, which a search of many sites, rebonded shapes and random moves had found in r²SCAN and HSE06, without strain. HSE06 relaxed the atoms to 0.005 eV/Å without strain, and to 0.01 at each strain of the series. DD-r²SCAN, r²SCAN and HSEsol each moved the atoms again, without strain. Each method has its own lattice and elastic constants, and its cutoff's middle is 510 eV in HSE06, 570 eV in DD-r²SCAN, 570 eV in r²SCAN and 570 eV in HSEsol. DD-r²SCAN is a dielectric-dependent global hybrid on r²SCAN, whose 26.7% of exact exchange is the inverse of r²SCAN's optical permittivity. Each relaxed cell was searched for lower electronic states, with an open shell's net spin held. A strained one starts from the unstrained structure and magnetic order, so another form may come lower under strain. Dipoles come from the stress less the perfect supercell's, averaged over the defect's own symmetry. Charged formation energies have Kumagai and Oba's correction, with r²SCAN's static permittivity and its slope in the strain. Their dipoles take the band edge's own slope, in place of the program's estimated offset.", "known_error": "Against measurements, and as a share of their mean size, HSE06 missed the volumes of 12 dopants in Si, Ge, GaAs and diamond by 20% on average, the pressure shifts of 16 levels in Si, Ge, GaAs and InP by 19%, and the traceless dipoles of 6 defects in Si and diamond by 26%, with every clear sign right. Most of those levels' shifts are largely the band's own. No other host was checked, and so no oxide or nitride.", "definitions": "Strain and stress are positive in tension. The conventional cell's a lies along x and its b in the plane of x and y, and tensors are listed as xx, yy, zz, yz, xz and xy. The elastic dipole is minus the formation energy's slope in the strain, with the atoms' chemical potentials fixed. The relaxation volume is that energy's slope in the pressure, where 1 Å³ is 6.24 meV/GPa. It's the crystal's change of volume at a fixed number of sites. An atom's listed neighbours are only its nearest, and may leave out bonds that are over about a tenth longer. A charged defect's values depend on where its electrons go, and have the Fermi level tied to the valence band's top unless they name the conduction band. Where a strain splits either edge, dipoles and slopes take its mean, while the series takes the highest valence state and the lowest conduction one. Under biaxial strain the crystal is a film on the named plane with a free face, and under uniaxial stress a bar along the named direction with free sides, both by linear elasticity. Slopes are for the printed orientation under each equivalent plane or direction. The series takes at each sign the one that lowers the energy most, as if the defect could turn. Each charge is oriented and turned by itself, so the difference of two charges' printed slopes needn't be a level's. The values hold only for the printed form and its copies under the host's symmetry. Any form on an unlike site or along an unlike bond wasn't strained, though it can lie close in energy and have slopes of the other sign.", "notes": ["All the methods share a supercell and k-point that needn't have the host's symmetry. Where an unpaired electron has nearly equal orbitals to choose from, that can pick one or turn the dipole.", "r²SCAN has no value for the charge +1, since a carrier spread over the supercell.", "At a biaxial strain of +1% in HSE06, the charge +1 may have changed its form, as an atom moved 0.32 Å, its spin moved and its energy is 23 meV lower than the stresses account for.", "At a biaxial strain of +2% in HSE06, the charge +1 may have changed its form, as an atom moved 0.33 Å and its spin moved."], "host_crystal": {"space_group": "Ia-3", "a_b_c_Å": {"HSE06": [10.587, 10.587, 10.587], "DD-r²SCAN": [10.566, 10.566, 10.566], "r²SCAN": [10.609, 10.609, 10.609], "HSEsol": [10.511, 10.511, 10.511]}, "volume_per_atom_Å3": {"HSE06": 14.83, "DD-r²SCAN": 14.75, "r²SCAN": 14.93, "HSEsol": 14.52}, "bulk_modulus_GPa": {"HSE06": 149, "DD-r²SCAN": 156, "r²SCAN": 149, "HSEsol": 157}, "elastic_constants_in_HSE06_GPa": {"C11": 226, "C12": 110, "C44": 76}, "band_gap_eV": {"HSE06": 5.69, "DD-r²SCAN": 6.87, "r²SCAN": 4.67, "HSEsol": 5.64}, "gap_under_pressure_meV_per_GPa": {"HSE06": 28.9, "DD-r²SCAN": 29.2, "r²SCAN": 27.2, "HSEsol": 27.0}, "dipole_to_add_per_unit_charge_for_the_conduction_band_in_HSE06_eV": [4.3, 4.3, 4.3, 0.0, 0.0, 0.0]}, "states": [{"charge": 1, "net_spin_μB": 1, "structure_in_HSE06": {"point_group_within_0.04_Å": "1", "in_words": "One Sc has 6 O at 2.06 to 2.28 Å, and lies on a site of Y, which in the perfect crystal has 6 neighbours at a mean 2.28 Å. The largest moments, in μB, are 0.73 on O.", "nearest_atoms_Å": ["Sc 0.00 0.00 0.00", "O 1.25 -1.36 0.90", "O 0.88 1.39 1.36", "O -1.49 -0.88 1.27", "O -1.08 -1.16 -1.49", "O 1.32 1.03 -1.41", "O -1.36 1.60 -0.89"]}, "Bader_charges_and_volumes_in_HSE06": "Sc +2.16 e and 8.8 Å³; the perfect host's O -1.49 e and 16.2 Å³; the perfect host's Y +2.23 e and 12.8 Å³", "elastic_dipole_eV": {"HSE06": [-3.5, -7.0, -5.9, -0.5, -0.6, -0.9], "DD-r²SCAN": [-4.0, -6.9, -6.0, -0.3, -0.7, -1.1], "HSEsol": [-3.7, -9.9, -4.9, -0.3, 0.8, -0.2]}, "relaxation_volume_Å3": {"HSE06": -5.9, "DD-r²SCAN": -5.8, "HSEsol": -6.3}, "relaxation_volume_with_the_Fermi_level_at_the_conduction_band_Å3": {"HSE06": -1.3, "DD-r²SCAN": -1.1, "HSEsol": -2.0}, "slopes_of_the_formation_energy": {"meV_per_%_of_biaxial_strain": {"(0 0 1)": {"HSE06": 47, "DD-r²SCAN": 49, "HSEsol": 87}, "(0 1 0)": {"HSE06": 26, "DD-r²SCAN": 31, "HSEsol": -14}, "(1 0 0)": {"HSE06": 95, "DD-r²SCAN": 90, "HSEsol": 110}}, "meV_per_%_of_strain_under_uniaxial_stress": {"[1 1 0]": {"HSE06": 30, "DD-r²SCAN": 33, "HSEsol": 38}, "[1 -1 0]": {"HSE06": 8, "DD-r²SCAN": 7, "HSEsol": 32}, "[1 0 -1]": {"HSE06": 4, "DD-r²SCAN": 5, "HSEsol": 4}, "[1 0 1]": {"HSE06": 17, "DD-r²SCAN": 20, "HSEsol": -15}, "[0 1 -1]": {"HSE06": 32, "DD-r²SCAN": 32, "HSEsol": 41}, "[0 1 1]": {"HSE06": 44, "DD-r²SCAN": 40, "HSEsol": 48}}}}, {"charge": 0, "net_spin_μB": 0, "structure_in_HSE06": {"point_group_within_0.1_Å": "-3", "in_words": "One Sc has 6 O at 2.17 Å, and lies on a site of Y, which in the perfect crystal has 6 neighbours at a mean 2.28 Å.", "nearest_atoms_Å": ["Sc 0.00 0.00 0.00", "O -1.34 1.42 -0.96", "O -0.96 -1.34 -1.42", "O 1.34 -1.42 0.96", "O 0.96 1.34 1.42", "O 1.42 0.96 -1.34", "O -1.42 -0.96 1.34"]}, "Bader_charges_and_volumes_in_HSE06": "Sc +2.17 e and 8.9 Å³", "elastic_dipole_eV": {"HSE06": [-7.2, -7.2, -7.2, 0.7, -0.7, -0.7], "DD-r²SCAN": [-7.7, -7.7, -7.7, 0.7, -0.7, -0.7], "r²SCAN": [-7.4, -7.4, -7.4, 0.7, -0.7, -0.7], "HSEsol": [-7.5, -7.5, -7.5, 0.7, -0.7, -0.7]}, "relaxation_volume_Å3": {"HSE06": -7.8, "DD-r²SCAN": -7.9, "r²SCAN": -8.0, "HSEsol": -7.7}, "slopes_of_the_formation_energy": {"meV_per_%_of_biaxial_strain": {"(0 0 1), (0 1 0), (1 0 0)": {"HSE06": 74, "DD-r²SCAN": 77, "r²SCAN": 74, "HSEsol": 74}}, "meV_per_%_of_strain_under_uniaxial_stress": {"[1 1 0], [1 0 1], [0 1 -1]": {"HSE06": 38, "DD-r²SCAN": 40, "r²SCAN": 38, "HSEsol": 38}, "[1 -1 0], [1 0 -1], [0 1 1]": {"HSE06": 21, "DD-r²SCAN": 23, "r²SCAN": 21, "HSEsol": 22}}}}, {"charge": -1, "net_spin_μB": 1, "structure_in_HSE06": {"point_group_within_0.04_Å": "1", "in_words": "One Sc has 6 O at 2.08 to 2.19 Å, and lies on a site of Y, which in the perfect crystal has 6 neighbours at a mean 2.28 Å.", "nearest_atoms_Å": ["Sc 0.00 0.00 0.00", "O 1.32 0.89 -1.34", "O 0.97 1.33 1.41", "O -1.36 1.42 -0.96", "O -0.97 -1.35 -1.42", "O 1.34 -1.43 0.97", "O -1.43 -0.97 1.35"]}, "Bader_charges_and_volumes_in_HSE06": "Sc +2.16 e and 8.8 Å³", "elastic_dipole_eV": {"HSE06": [-4.2, -4.0, -4.0, 1.6, -1.4, -0.1], "DD-r²SCAN": [-4.5, -4.4, -4.4, 1.6, -1.4, -0.1], "r²SCAN": [-4.4, -4.2, -4.3, 1.5, -1.4, 0.0], "HSEsol": [-4.5, -4.4, -4.4, 1.6, -1.4, -0.1]}, "relaxation_volume_Å3": {"HSE06": -4.4, "DD-r²SCAN": -4.5, "r²SCAN": -4.6, "HSEsol": -4.5}, "relaxation_volume_with_the_Fermi_level_at_the_conduction_band_Å3": {"HSE06": -9.0, "DD-r²SCAN": -9.2, "r²SCAN": -9.0, "HSEsol": -8.9}, "slopes_of_the_formation_energy": {"meV_per_%_of_biaxial_strain": {"(0 0 1), (0 1 0)": {"HSE06": 42, "DD-r²SCAN": 45, "r²SCAN": 44, "HSEsol": 45}, "(1 0 0)": {"HSE06": 40, "DD-r²SCAN": 42, "r²SCAN": 41, "HSEsol": 42}}, "meV_per_%_of_strain_under_uniaxial_stress": {"[1 1 0]": {"HSE06": 18, "DD-r²SCAN": 19, "r²SCAN": 18, "HSEsol": 19}, "[1 -1 0]": {"HSE06": 16, "DD-r²SCAN": 17, "r²SCAN": 17, "HSEsol": 17}, "[1 0 -1]": {"HSE06": 0, "DD-r²SCAN": 2, "r²SCAN": 1, "HSEsol": 2}, "[1 0 1], [0 1 -1]": {"HSE06": 34, "DD-r²SCAN": 36, "r²SCAN": 35, "HSEsol": 35}, "[0 1 1]": {"HSE06": -3, "DD-r²SCAN": -2, "r²SCAN": -2, "HSEsol": -2}}}}], "levels": [{"transition": "(+1/0)", "above_the_valence_band_eV": {"HSE06": 0.26, "DD-r²SCAN": 0.97, "HSEsol": 0.22}, "growth_of_its_distance_from_the_valence_band_meV_per_GPa": {"HSE06": -12, "DD-r²SCAN": -13, "HSEsol": -9}, "growth_of_its_distance_from_the_conduction_band_meV_per_GPa": {"HSE06": 41, "DD-r²SCAN": 42, "HSEsol": 36}}, {"transition": "(0/-1)", "above_the_valence_band_eV": {"HSE06": 5.44, "DD-r²SCAN": 6.2, "r²SCAN": 4.63, "HSEsol": 5.49}, "growth_of_its_distance_from_the_valence_band_meV_per_GPa": {"HSE06": 21, "DD-r²SCAN": 21, "r²SCAN": 21, "HSEsol": 19}, "growth_of_its_distance_from_the_conduction_band_meV_per_GPa": {"HSE06": 8, "DD-r²SCAN": 8, "r²SCAN": 6, "HSEsol": 7}}], "agreement_of_the_methods": "Each of the defect's volumes and slopes has 3 to 4 methods. Of the 25 that aren't close to zero, they differ on the sign of 2 (the biaxial slope for the charge +1 on (0 1 0) and the uniaxial slope for the charge +1 on [1 0 1]), and their range is a median 9% of the largest size. They agree on the order of the charges' volumes.", "series_in_HSE06": {"hydrostatic_pressure": {"volume_change_%": [-1.5, 0.0, 1.5], "pressure_GPa": [2.31, 0.0, -2.16], "band_gap_eV": [5.75, 5.685, 5.621], "charge_+1": {"change_in_formation_energy_meV": [-86, 0, 79], "the_same_at_the_conduction_band_meV": [-22, 0, 15], "mean_distance_from_Sc_to_its_6_nearest_O_Å": [2.152, 2.164, 2.175]}, "charge_0": {"change_in_formation_energy_meV": [-111, 0, 106], "mean_distance_from_Sc_to_its_6_nearest_O_Å": [2.162, 2.174, 2.186]}, "charge_-1": {"change_in_formation_energy_meV": [-64, 0, 59], "mean_distance_from_Sc_to_its_6_nearest_O_Å": [2.156, 2.167, 2.179]}, "(+1/0)_above_the_valence_band_eV": [0.234, 0.258, 0.285], "(0/-1)_above_the_valence_band_eV": [5.488, 5.441, 5.394]}, "biaxial_strain_on_(0 0 1)_unless_another_is_named": {"strain_%": [-2.0, -1.0, 0.0, 1.0, 2.0], "stress_GPa": [-4.82, -2.34, 0.0, 2.22, 4.31], "volume_change_per_unit_strain": 1.02, "band_gap_eV": [5.732, 5.714, 5.685, 5.617, 5.537], "rise_of_the_valence_top_beyond_its_mean_slope_meV": [33, 13, 0, 23, 56], "charge_+1": {"plane": ["(1 0 0)", "(1 0 0)", null, "(0 1 0)", "(0 1 0)"], "change_in_formation_energy_meV": [-197, -94, 0, 6, 20], "the_same_at_the_conduction_band_meV": [-151, -65, 0, -62, -128], "mean_distance_from_Sc_to_its_6_nearest_O_Å": [2.146, 2.154, 2.164, 2.157, 2.165]}, "charge_0": {"change_in_formation_energy_meV": [-150, -75, 0, 73, 144], "mean_distance_from_Sc_to_its_6_nearest_O_Å": [2.159, 2.167, 2.174, 2.182, 2.191]}, "charge_-1": {"plane": ["(0 0 1)", "(0 0 1)", null, "(1 0 0)", "(1 0 0)"], "change_in_formation_energy_meV": [-113, -55, 0, 19, 30], "mean_distance_from_Sc_to_its_6_nearest_O_Å": [2.152, 2.159, 2.167, 2.175, 2.182]}, "(+1/0)_above_the_valence_band_eV": [0.305, 0.278, 0.258, 0.325, 0.382], "(0/-1)_above_the_valence_band_eV": [5.479, 5.461, 5.441, 5.387, 5.327]}, "uniaxial_stress_along_[1 1 0]_unless_another_is_named": {"strain_%": [-1.0, 0.0, 1.0], "stress_GPa": [-1.86, 0.0, 1.8], "volume_change_per_unit_strain": 0.41, "band_gap_eV": [5.696, 5.685, 5.658], "rise_of_the_valence_top_beyond_its_mean_slope_meV": [5, 0, 8], "charge_+1": {"direction": ["[0 1 1]", null, "[1 0 -1]"], "change_in_formation_energy_meV": [-46, 0, 10], "the_same_at_the_conduction_band_meV": [-35, 0, -17], "mean_distance_from_Sc_to_its_6_nearest_O_Å": [2.16, 2.164, 2.167]}, "charge_0": {"direction": ["[1 1 0]", null, "[1 -1 0]"], "change_in_formation_energy_meV": [-39, 0, 20], "mean_distance_from_Sc_to_its_6_nearest_O_Å": [2.171, 2.174, 2.177]}, "charge_-1": {"direction": ["[0 1 -1]", null, "[0 1 1]"], "change_in_formation_energy_meV": [-41, 0, -12], "mean_distance_from_Sc_to_its_6_nearest_O_Å": [2.164, 2.167, 2.17]}, "(+1/0)_above_the_valence_band_eV": [0.266, 0.258, 0.268], "(0/-1)_above_the_valence_band_eV": [5.438, 5.441, 5.409]}}, "run_times": ["HSE06 relaxation and search for lower states of the perfect supercell, in the DFT code (160 atoms): 39 s on one H200.", "HSE06 relaxation and search for lower states, in the DFT code, 4 runs (160 atoms): 43 to 52 s each on one H100.", "HSE06 relaxations and searches for lower states under strain of the perfect supercell, in the DFT code, 6 runs (160 atoms): 62 to 134 s each on one H200.", "HSE06 relaxations and searches for lower states under strain of the perfect supercell, in the DFT code, 3 runs (160 atoms): 72 to 123 s each on one H100.", "HSE06 relaxations and searches for lower states under strain, in the DFT code, 3 runs (160 atoms): 240 to 345 s each on one H100.", "DD-r²SCAN relaxation and search for lower states of the perfect supercell, in the DFT code (160 atoms): 51 s on one H200.", "DD-r²SCAN relaxation and search for lower states, in the DFT code, 3 runs (160 atoms): 57 to 78 s each on one H100.", "r²SCAN relaxation and search for lower states of the perfect supercell, in the DFT code (160 atoms): 117 s on 16 vCPUs (AMD EPYC).", "r²SCAN relaxation and search for lower states, in the DFT code, 3 runs (160 atoms): 396 to 1,024 s each on 16 vCPUs (AMD EPYC, Intel Xeon).", "HSEsol relaxation and search for lower states of the perfect supercell, in the DFT code (160 atoms): 76 s on one H100.", "HSEsol relaxation and search for lower states, in the DFT code, 3 runs (160 atoms): 54 to 84 s each on one H100."]}